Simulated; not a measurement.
{"formula": "YAgGa3", "space_group": "I-4m2", "property": "orbital make-up of the electronic states", "method": {"name": "r²SCAN, with Löwdin's projections of the states", "program": "our DFT code", "known_error": "In our tests on 61 crystals, our DFT code and VASP agreed within 0.05 eV on a centre and 1 point on a share nine times in ten, but another choice of orbitals often changes a share by 10 to 60% of itself, and typically moves a centre by 0.1 eV, or by 0.3 for an early metal's d and 0.7 for a metal's p."}, "notes": ["Our DFT code projects the states on free atoms' orbitals, made orthogonal by Löwdin's method, and our own script averages over energy, so counts and shares are approximate.", "A shell's centre is the mean energy of the middle 80% of its filled states, over all its element's atoms, and its marks are the means around their 10% and 90% points. Its count includes its share of the bonds, so a formally empty shell has one too.", "Energies are from the Fermi level, and states are counted down to −12 eV, or −17 for Y 4d, Ga 4s and Ga 4p. A shell may have gaps between its marks, so its centre is a mean and needn't be a level. Weight in a distant band can pull a mark far out, and the centre too.", "Densities of states are of both spins, and are converged to about 5%, except beside narrow peaks and in dips. Those at the Fermi level are averaged over about 0.1 eV, so beside a steep edge they take in its tail.", "The rest of the states lies in shells that aren't named, such as most elements' outer s, or in no orbital, as between the atoms. Most metals' empty p shells aren't projected on, so their neighbours' counts and shares take in part of that weight.", "The d shell of Y is wide enough to take in part of the neighbours' states, so its weight in the filled states and at the Fermi level can be too high."], "values": {"filled_shells": {"Y 4d": {"electrons_per_atom": 2.1, "centre_eV": -2.42, "lower_mark_eV": -7.3, "upper_mark_eV": -0.4}, "Ag 4d": {"electrons_per_atom": 9.7, "centre_eV": -5.71, "lower_mark_eV": -6.7, "upper_mark_eV": -4.3}, "Ga 4s": {"electrons_per_atom": 1.0, "centre_eV": -7.4, "lower_mark_eV": -10.1, "upper_mark_eV": -2.7}, "Ga 4p": {"electrons_per_atom": 2.4, "centre_eV": -3.59, "lower_mark_eV": -8.1, "upper_mark_eV": -1.0}}, "states_at_the_fermi_level_per_eV_per_atom": 0.19, "mean_states_per_eV_per_atom_in_ranges_from_the_fermi_level": {"−1.5 to 0 eV": 0.34, "−0.3 to 0 eV": 0.23, "0 to 0.3 eV": 0.18, "0 to 1.5 eV": 0.32}, "shares_at_the_fermi_level_percent": {"Ga 4p": 43, "Y 4d": 43, "Ag 4d": 5, "Ga 4s": 4, "the rest": 6}, "states_at_the_fermi_level_per_eV_per_atom_of_its_element": {"Y 4d": 0.41, "Ag 4d": 0.044, "Ga 4s": 0.013, "Ga 4p": 0.14}}, "structure": {"cell": {"a": 4.169, "c": 10.912}, "sites": [["Y", "2a", 0, 0, 0], ["Ag", "2c", 0, 0.5, 0.25], ["Ga", "2d", 0, 0.5, 0.75], ["Ga", "4e", 0, 0, 0.3901]], "relaxed_in": "r²SCAN", "starting_structure": "a guess, made by putting other elements into another crystal's structure, and relaxing or resizing it with learned potentials"}, "ground_state": {"method": "r²SCAN", "program": "our DFT code", "energy_above_hull_meV_per_atom": 0, "magnetic_order": "none"}, "notes_on_the_results": {"notes": ["Within 1.5 eV of the Fermi level the density of states, per eV and atom and averaged over about 0.1 eV, is highest (0.49) at +1.30 eV. Within 1.5 eV of the Fermi level it is lowest (0.18) at +0.15 eV."]}, "run_times": {"this_property": ["Our DFT code, r²SCAN single point with density of states (5 atoms, 9×9×9 k-mesh, 17×17×17 k-mesh for the density of states): 49 s on 4 vCPUs (AMD EPYC)."]}}